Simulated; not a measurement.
{"formula": "La3Y13O24", "space_group": "P1", "property": "effective masses", "method": {"name": "r²SCAN without spin–orbit coupling or phonons, as the bare bands' conductivity masses, averaged over each edge's carriers at 300 K", "program": "The DFT code and BoltzTraP2 26.3.1", "known_error": "We have no test on bands as narrow as its holes', whose masses depend strongly on the functional, and whose real carriers often hop as small polarons, while in our tests the electrons' masses of 12 semiconductors were 8% off HSE06's."}, "notes": ["A carrier's mass is the harmonic mean over directions.", "The distance to the next band is the least at one k-point, among the states within 0.1 eV of the edge.", "Coordinates of k are in the reciprocal axes of the conventional cell.", "The remaining notes are on the crystal's structure and ground state.", "The gap in r²SCAN is typically 20 to 30% too narrow, by our tests."], "structure": {"cell": {"a": 9.263, "b": 9.329, "c": 9.332, "alpha": 109.59, "beta": 109.28, "gamma": 109.35}, "sites": [["La", "1a", 0, 0, 0], ["La", "1a", 0.0277, 0.2178, 0.7434], ["La", "1a", 0.8031, 0.5248, 0.7754], ["Y", "1a", 0.0298, 0.7141, 0.2499], ["Y", "1a", 0.0654, 0.5035, 0.5595], ["Y", "1a", 0.251, 0.4723, 0.2846], ["Y", "1a", 0.2784, 0.2477, 0.5244], ["Y", "1a", 0.2828, 0.7508, 0.0289], ["Y", "1a", 0.315, 0.0319, 0.7738], ["Y", "1a", 0.4907, 0.9922, 0.4887], ["Y", "1a", 0.5254, 0.7843, 0.8089], ["Y", "1a", 0.5292, 0.2795, 0.3062], ["Y", "1a", 0.5603, 0.4986, 0.061], ["Y", "1a", 0.7414, 0.9621, 0.2731], ["Y", "1a", 0.7752, 0.7443, 0.5192], ["Y", "1a", 0.777, 0.2506, 0.036], ["O", "1a", 0.0053, 0.2168, 0.4729], ["O", "1a", 0.0113, 0.491, 0.3025], ["O", "1a", 0.0199, 0.2714, 0.0092], ["O", "1a", 0.0481, 0.9669, 0.7537], ["O", "1a", 0.0521, 0.4916, 0.7968], ["O", "1a", 0.0568, 0.7879, 0.05], ["O", "1a", 0.2348, 0.9761, 0.4935], ["O", "1a", 0.2585, 0.221, 0.2672], ["O", "1a", 0.2725, 0.7852, 0.7898], ["O", "1a", 0.2908, 0.716, 0.2663], ["O", "1a", 0.3218, 0.2912, 0.7936], ["O", "1a", 0.3216, 0.5208, 0.5624], ["O", "1a", 0.5067, 0.7047, 0.0151], ["O", "1a", 0.5075, 0.5187, 0.2849], ["O", "1a", 0.5156, 0.0172, 0.2525], ["O", "1a", 0.5337, 0.2354, 0.0565], ["O", "1a", 0.5392, 0.2655, 0.5557], ["O", "1a", 0.5539, 0.0152, 0.757], ["O", "1a", 0.7268, 0.7386, 0.744], ["O", "1a", 0.7357, 0.9749, 0.5239], ["O", "1a", 0.7688, 0.4758, 0.9984], ["O", "1a", 0.7748, 0.0185, 0.0664], ["O", "1a", 0.8069, 0.5049, 0.5045], ["O", "1a", 0.8188, 0.7588, 0.2952]], "relaxed_in": "r²SCAN", "starting_structure": "a guess, made by putting other elements into another crystal's structure, and relaxing or resizing it with learned potentials"}, "values": {"electron_mass_mₑ": 0.65, "electron_masses_by_direction_mₑ": {"at 16° from a": 0.63, "at 22° from [110]": 0.65, "at 12° from the normal to the ab plane": 0.67}, "electron_density_of_states_mass_mₑ": 0.63, "effective_density_of_conduction_states_at_300_K_per_cm3": 1.2e+19, "conduction_bottom_at": "Γ", "distance_to_the_next_conduction_band_eV": 0.53, "hole_mass_mₑ": 7.4, "hole_masses_by_direction_mₑ": {"at 12° from the normal to the bc plane": 5.5, "at 14° from [011]": 7.8, "at 11° from [01−1]": 11}, "hole_density_of_states_mass_mₑ": 7.9, "effective_density_of_valence_states_at_300_K_per_cm3": 5.6e+20, "valence_top_at": "near k = (−0.15, 0.33, 0.39)", "distance_to_the_next_valence_band_eV": 0.01}, "ground_state": {"method": "r²SCAN", "program": "dft", "energy_above_hull_meV_per_atom": 16, "magnetic_order": "none"}, "run_times": {"this_property": ["r²SCAN single point with band energies, 6 runs (40 atoms, 3×3×3 k-mesh): from 24 s (bands at 1 k-point) to 3.5 min (bands at 300 k-points) on 16 vCPUs (AMD EPYC), summing to 13 min.", "BoltzTraP2, band interpolation and Boltzmann transport (40 atoms, 16 bands, 570 irreducible k-points): 7 s on 4 vCPUs (AMD EPYC).", "Together these used 3.6 vCPU-hours."]}}